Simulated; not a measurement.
{"series": "Interstitial N at the dislocations of W", "what_changes": "the dislocation", "about": "These values are gathered from the members' own records, and the series may have further members that aren't given here. A pair of members is compared in the methods that have both. The methods disagree on it if two put it in opposite orders, each by more than any stated margin, and it's otherwise too close to tell if one is within that margin. Signs are counted likewise. A percentage is null where the mean size is within the margin. Agreement between methods doesn't show that they're right.", "quantities": [{"quantity": "the binding energy at the best place found, in eV (positive for attraction)", "methods_and_checks": ["Plane-wave PAW DFT, on periodic arrays of dislocations 1 to 4 nm apart. PBEsol relaxed the structures, or RPBE those of Fe, Co and Ni, and the other methods are single points. This kind of calculation narrowly missed its check against measurements. r²SCAN gave 9 of 13 bindings within a factor of 1.5 (median error 18%), while H in Al, N in Fe, O in Ta and Ag in Al were 36 to 70% too weak. Differences between like cases had 13 of 16 signs right, but a median error of 53%, where 50% was allowed. That covers only the hosts Al, Fe, Ni, Cu, Ag, Ta and W."], "members": [{"member": "1/2⟨111⟩ 71° mixed dislocation", "PBEsol": 2.1, "r²SCAN": 2.16, "RPBE": 2.02}, {"member": "1/2⟨111⟩ edge dislocation", "PBEsol": 2.15, "r²SCAN": 2.23, "RPBE": 2.1}, {"member": "1/2⟨111⟩ screw dislocation", "PBEsol": 1.81, "r²SCAN": 1.74, "RPBE": 1.66}, {"member": "⟨100⟩ edge dislocation", "PBEsol": 3.2, "r²SCAN": 3.4, "RPBE": 3.15}], "agreement": {"margin": 0.03, "all methods": {"on_each_member's_sign": {"agree": 4, "disagree": 0}, "on_each_pair's_order": {"agree": 6, "disagree": 0}}, "r²SCAN against PBEsol": {"on_each_member's_sign": {"agree": 4, "disagree": 0}, "on_each_pair's_order": {"agree": 6, "disagree": 0}, "mean_difference": 0.0675, "mean_absolute_difference_as_percent_of_the_mean_size": 4.4, "mean_absolute_difference_in_changes_between_members_as_percent_of_their_mean_size": 19.7}, "RPBE against PBEsol": {"on_each_member's_sign": {"agree": 4, "disagree": 0}, "on_each_pair's_order": {"agree": 6, "disagree": 0}, "mean_difference": -0.0825, "mean_absolute_difference_as_percent_of_the_mean_size": 3.6, "mean_absolute_difference_in_changes_between_members_as_percent_of_their_mean_size": 7.8}}}]}